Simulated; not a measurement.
{"property": "nucleation of a metal on a surface: a small cluster, flat against heaped", "metal": "W", "atoms": 2, "substrate": "hydroxylated monoclinic HfO₂(-111), with 2.3 terminal OH and 2.3 bridging OH per nm²", "series": ["W clusters on hydroxylated monoclinic HfO₂(-111), with 2.3 terminal OH and 2.3 bridging OH per nm², by the number of atoms", "Clusters of 2 atoms on hydroxylated monoclinic HfO₂(-111), with 2.3 terminal OH and 2.3 bridging OH per nm², by the metal", "Clusters of 2 W atoms, by the substrate"], "slab": "The slab was cut from the bulk crystal, with 3 trilayers, of which the lowest is held. Water was split on it, at places that were sought with the learned potential PET-MAD and ranked in r²SCAN+rVV10. Its back has the same ending, which is held too. Its cell has 126 atoms. A terminal OH can lean over to bridge two Hf at almost no change of energy, so an adsorbate can move it. On the like face of ZrO₂ every OH is bridging.", "method": "Plane-wave PAW DFT, with a dipole correction, a 2×2 k-mesh and 0.03 eV of Gaussian smearing, from which the energies are extrapolated to none. r²SCAN+rVV10 (cutoff 570 eV) chose the structures. PBEsol (510 eV) and rev-vdW-DF2 (510 eV) relaxed those again wherever they give a value, with no wider search. All are on r²SCAN+rVV10's lattice. HSE06+D3(BJ) (510 eV) gives single points on r²SCAN+rVV10's structures. In the DFT code each final energy had a search for lower electronic states with collinear spins, which doesn't try every magnetic order. There is no spin–orbit, zero-point or thermal term, and no vibrations were calculated. The free atom is in each method's lowest state, which needn't be the real atom's.", "search": "The learned potentials PET-MAD-S v1.6.0 and PET-OMat-S v1.0.0 (with D3) and a third one relaxed 350 random, grown and altered starts, and any that split or came within 4.3 Å of its periodic image was dropped. r²SCAN+rVV10 at 450 eV on a 1×1 k-mesh shifted off Γ began to relax 19 of their low structures, and went on with 12, of which 4 had the full settings. A potential also chose some of the relaxations' steps, but every structure here ends on DFT's own forces (at most 0.06 eV/Å, or 0.08 in the other relaxed methods).", "definitions": "A cluster is heaped if an atom sits on top of others, or stands over 1.2 Å above one and clearly further from the slab, so an upright one counts. Any other is called flat, and can be tilted, puckered or even three-dimensional. Either may be a saddle. One under which a bond of the slab has parted counts apart, as reacted. Reactions, alloying and defects weren't searched for. But for their difference, the energies are of the lower of flat and heaped, and a positive binding is a gain.", "known_errors": "This method missed our own marks against measurements. In r²SCAN+rVV10, dimers' binding on metals had a median error of 47% (0.09 eV; always guessing the measured median gives 34%), too strong in 6 of 14, with the right sign in 10 of 11 changes over 0.1 eV. Lone atoms' binding, nearly all on metals, had a median error of 26% (0.53 eV; always guessing the measured median gives 15%), too strong in 21 of 26, with the right sign in 48 of 62 changes over 0.1 eV. Whether the flat cluster of six is the lower gave the observed wetting in 50 of 59 pairs, and wrongly said 'wets' in 9 and 'does not wet' in 0, while guessing that metals alone are wetted gets 50. No nitride, silica or passivated face was among these. A search of twice the effort from another seed, on 25 random pairs of this sort, ended over 0.1 eV lower for 8 of 129 structures and as much higher for 1 (by at most 1.2 eV, or 11% of that one's binding against free atoms). It found 6 forms that the first hadn't, and missed 3. With a denser mesh (and a metal one layer thicker) or a wider sheet, the binding per atom of 12 clusters of four against free atoms moved by at most 0.09 eV (2%). Heaped less flat moved by at most 0.11 eV (10% of its mean size), but for one case whose new search missed the lowest heap, by 2.0 eV.", "doubts": ["Some of these results are doubtful; see the notes after them."], "energies_eV": {"binding per atom, against lone adatoms": {"r²SCAN+rVV10": 1.32, "rev-vdW-DF2": 1.48, "HSE06+D3(BJ)": 1.22}, "binding of the last atom, against a lone adatom": {"r²SCAN+rVV10": 2.64, "rev-vdW-DF2": 2.96, "HSE06+D3(BJ)": 2.43}, "energy per atom over the bulk metal": {"r²SCAN+rVV10": 4.66, "rev-vdW-DF2": 4.57}, "binding per atom, against free atoms": {"r²SCAN+rVV10": 3.69, "rev-vdW-DF2": 4.17, "HSE06+D3(BJ)": 3.55}}, "agreement_on_the_sign": {"binding per atom, against lone adatoms": "all 3 methods agree"}, "changes_of_form": ["In PBEsol the flat cluster reacted with the surface."], "forms_not_found": {"heaped": "Of the heaped structures that r²SCAN+rVV10 followed, 7 became flat."}, "reacted_over_the_lowest_intact_in_r²SCAN+rVV10_eV": -0.26, "structures_in_r²SCAN+rVV10": {"surface_cell_ang": [[11.87, 0.0], [-4.94, 11.03]], "flat": {"shape": "a line", "raised_atoms": 0, "distances_between_neighbours_ang": [2.29], "each_atom's_nearest_in_the_slab_ang": ["O 2.13, O 2.23", "O 2.10, O 2.19, O 2.23"], "heights_over_the_clean_slab's_highest_atom_but_H_ang": [0.32, 0.18], "largest_move_of_a_slab_atom_but_H_ang": 1.25, "bader_charge_e": 0.7, "atoms'_Hirshfeld_moments_muB": [0.0, 1.6], "moment_of_the_cell_muB": 2.0, "highest_filled_and_lowest_empty_level_on_the_mesh_from_the_vacuum_eV": [-3.38, -2.39], "binding_within_the_cluster_lifted_off_and_frozen_eV": 3.5, "binding_of_that_frozen_cluster_to_the_slab_eV": 3.88, "distance_to_its_periodic_image_ang": 9.6, "atoms_from_its_middle_ang": ["W -1.13 0.20 0.07", "W 1.13 -0.20 -0.07"], "nearest_slab_atoms_ang": ["O 1.65 1.66 -0.92", "O -1.29 0.45 -2.04", "O 1.99 -2.20 -0.13", "O 1.19 -0.92 -2.17", "O -3.27 0.78 -0.17", "H 2.63 -2.42 0.57", "Hf -0.87 -1.64 -1.98", "H 2.13 2.47 -0.47", "H -3.75 1.45 0.33", "Hf -0.32 2.33 -1.80", "Hf 2.51 0.64 -2.61", "Hf -3.35 0.87 -2.30"]}, "reacted": {"shape": "a line", "distances_between_neighbours_ang": [2.23], "each_atom's_nearest_in_the_slab_ang": ["O 2.01", "O 2.04, O 2.13"], "heights_over_the_clean_slab's_highest_atom_but_H_ang": [0.48, -0.13], "slab_bonds_parted": {"Hf–O": 1}, "largest_move_of_a_slab_atom_but_H_ang": 1.39, "bader_charge_e": 0.54, "atoms'_Hirshfeld_moments_muB": [0.9, -0.6], "moment_of_the_cell_muB": 0.0, "highest_filled_and_lowest_empty_level_on_the_mesh_from_the_vacuum_eV": [-4.09, -2.88], "distance_to_its_periodic_image_ang": 9.8, "atoms_from_its_middle_ang": ["W 1.06 -0.16 0.31", "W -1.06 0.16 -0.31"], "nearest_slab_atoms_ang": ["O 2.11 0.71 -1.17", "O -1.73 2.05 0.10", "O -1.04 -0.99 -2.09", "O -3.36 0.40 -1.49", "H -1.00 2.70 0.26", "Hf 0.39 0.60 -2.53", "Hf -2.49 2.39 -1.89", "Hf 3.14 -1.38 -1.81", "Hf -3.04 -1.66 -2.08", "O -1.39 1.48 -3.33"]}}, "states_in_HSE06+D3(BJ)": {"flat": {"moment_of_the_cell_muB": 2.0, "highest_filled_and_lowest_empty_level_on_the_mesh_from_the_vacuum_eV": [-3.52, -1.96]}, "clean slab": {"band_edges_from_the_vacuum_on_a_2x2_mesh_through_Gamma_eV": [-7.74, -1.76]}}, "lone_adatom": {"binding_against_the_free_atom_eV": {"r²SCAN+rVV10": 2.37, "PBEsol": 2.89, "rev-vdW-DF2": 2.69, "HSE06+D3(BJ)": 2.33}, "in_r²SCAN+rVV10": {"each_atom's_nearest_in_the_slab_ang": ["O 2.07, O 2.08, O 2.20"], "heights_over_the_clean_slab's_highest_atom_but_H_ang": [0.13], "largest_move_of_a_slab_atom_but_H_ang": 0.37, "bader_charge_e": 0.51, "atoms'_Hirshfeld_moments_muB": [1.7], "moment_of_the_cell_muB": 2.0, "highest_filled_and_lowest_empty_level_on_the_mesh_from_the_vacuum_eV": [-3.75, -2.5]}}, "free_atom's_unpaired_electrons": {"r²SCAN+rVV10": 6.0, "PBEsol": 6.0, "rev-vdW-DF2": 6.0, "HSE06+D3(BJ)": 6.0}, "bulk_metal_cohesive_energy_eV": {"r²SCAN+rVV10": 8.35, "PBEsol": 9.14, "rev-vdW-DF2": 8.73}, "clean_slab_in_r²SCAN+rVV10": {"band_edges_from_the_vacuum_on_a_2x2_mesh_through_Gamma_eV": [-7.01, -2.15]}, "notes_on_the_results": {"doubts": ["With 1 and 2 W a reacted structure lies lower in r²SCAN+rVV10, so the intact ones that the energies use are only metastable.", "The program questioned the state or energy of the flat cluster in HSE06+D3(BJ) (dispersion_reference_change)."]}, "run_times": ["relaxations with a learned potential, and not DFT, 5 runs (127 to 128 atoms): 1 to 19 s each on one shared H100.", "search for a cluster's structures on the learned potential PET-MAD-S v1.6.0, 2 runs (127 to 128 atoms): 698 to 1,383 s each on 8 vCPUs (AMD EPYC, Intel Xeon).", "search for a cluster's structures on the learned potential PET-OMat-S v1.0.0, 2 runs (127 to 128 atoms): 469 to 579 s each on 8 vCPUs (Intel Xeon).", "r²SCAN+rVV10 points of a first look at a cluster, in the DFT code, 3 runs (128 atoms): 324 to 681 s each on 16 vCPUs (AMD EPYC, Intel Xeon).", "r²SCAN+rVV10 points of a first look at a cluster (first steps chosen on PET-MAD-S v1.6.0, corrected to them), in the DFT code (128 atoms): 678 s on 16 vCPUs (Intel Xeon 6975P-C).", "r²SCAN+rVV10 points of a first look at a cluster (first steps chosen on PET-OMat-S v1.0.0, corrected to them), in the DFT code, 4 runs (128 atoms): 367 to 666 s each on 16 vCPUs (AMD EPYC, Intel Xeon, Intel Xeon 6975P-C).", "r²SCAN+rVV10 points of a first look at a cluster, in the DFT code, 11 runs (127 to 128 atoms): 283 to 2,699 s each on 8 vCPUs (AMD EPYC, AMD EPYC 9755, Intel Xeon).", "r²SCAN+rVV10 points of a first look at a cluster (first steps chosen on PET-MAD-S v1.6.0, corrected to them), in the DFT code, 6 runs (127 to 128 atoms): 643 to 1,424 s each on 8 vCPUs (AMD EPYC, AMD EPYC 9755, Intel Xeon).", "r²SCAN+rVV10 points of a first look at a cluster (first steps chosen on PET-OMat-S v1.0.0, corrected to them), in the DFT code, 5 runs (127 to 128 atoms): 649 to 3,543 s each on 8 vCPUs (AMD EPYC, Intel Xeon).", "r²SCAN+rVV10 points that relax a cluster, in the DFT code, 5 runs (127 to 128 atoms): 382 to 5,281 s each on 8 vCPUs (AMD EPYC, AMD EPYC 9755, Intel Xeon).", "r²SCAN+rVV10 points that relax a cluster (first steps chosen on PET-MAD-S v1.6.0, corrected to them), in the DFT code, 4 runs (127 to 128 atoms): 319 to 2,415 s each on 8 vCPUs (AMD EPYC 9755, Intel Xeon).", "r²SCAN+rVV10 points that relax a cluster (first steps chosen on PET-OMat-S v1.0.0, corrected to them), in the DFT code, 8 runs (127 to 128 atoms): 789 to 4,184 s each on 8 vCPUs (AMD EPYC, AMD EPYC 9755, Intel Xeon).", "r²SCAN+rVV10 points that relax a cluster, with the search for lower states, in the DFT code, 4 runs (127 to 128 atoms): 1,060 to 3,699 s each on 16 vCPUs (AMD EPYC, Intel Xeon).", "r²SCAN+rVV10 points that relax a cluster, with the search for lower states (first steps chosen on PET-OMat-S v1.0.0, corrected to them), in the DFT code (128 atoms): 1,842 s on 16 vCPUs (AMD EPYC).", "PBEsol points that relax a cluster, with the search for lower states (first steps chosen on PET-OMat-S v1.0.0, corrected to them), in the DFT code (128 atoms): 900 s on 16 vCPUs (AMD EPYC).", "rev-vdW-DF2 points that relax a cluster, with the search for lower states (first steps chosen on PET-OMat-S v1.0.0, corrected to them), in the DFT code (128 atoms): 786 s on 16 vCPUs (AMD EPYC).", "HSE06+D3(BJ) single point, with no result as it ran out of memory, 2 runs: 1,729 to 8,386 s each on 32 vCPUs (Intel Xeon).", "HSE06+D3(BJ) single point of a cluster on its slab, with the search for lower states, in the DFT code, 2 runs (127 to 128 atoms): 102 to 158 s each on one H100.", "r²SCAN+rVV10 single points of a cluster lifted off its slab, with the search for lower states, in the DFT code (2 atoms): 813 s on 8 vCPUs (Intel Xeon).", "r²SCAN+rVV10 relaxation of a clean slab (126 atoms): 1,119 s on 16 vCPUs (Intel Xeon).", "test of whether clusters break a slab's bonds, on the learned potential PET-MAD-S v1.6.0 (130 atoms): 547 s on 4 vCPUs (AMD EPYC).", "test of whether clusters break a slab's bonds, on the learned potential PET-OMat-S v1.0.0 (130 atoms): 203 s on 4 vCPUs (Intel Xeon).", "drawing of a cluster's random starts, 14 runs (127 to 132 atoms): 3 to 4 s each on 4 vCPUs (AMD EPYC, Intel Xeon).", "r²SCAN+rVV10 points that relax a cluster, with the search for lower states (first steps chosen on PET-MAD-S v1.6.0, corrected to them), in the DFT code (127 atoms): 1,424 s on 16 vCPUs (AMD EPYC).", "PBEsol relaxation of a clean slab, 2 runs (126 atoms): 166 to 484 s each on 16 vCPUs (Intel Xeon).", "PBEsol points that relax a cluster, with the search for lower states, in the DFT code (127 atoms): 1,000 s on 16 vCPUs (Intel Xeon 6975P-C).", "rev-vdW-DF2 relaxation of a clean slab, 2 runs (126 atoms): 266 to 363 s each on 16 vCPUs (Intel Xeon).", "rev-vdW-DF2 points that relax a cluster, with the search for lower states, in the DFT code (127 atoms): 1,021 s on 16 vCPUs (Intel Xeon 6975P-C).", "r²SCAN+rVV10 single point of a clean slab, with the search for lower states, in the DFT code (126 atoms): 700 s on 16 vCPUs (Intel Xeon).", "r²SCAN+rVV10 states of a free atom in the DFT code (1 atoms): 43 s on 8 vCPUs (AMD EPYC).", "r²SCAN+rVV10 relaxation of a bulk metal in the DFT code (1 atoms): 11 s on 8 vCPUs (AMD EPYC).", "r²SCAN+rVV10 single point of a clean slab, for its band edges, in the DFT code (126 atoms): 10 s on one H200.", "PBEsol single point of a clean slab, with the search for lower states, in the DFT code (126 atoms): 386 s on 16 vCPUs (Intel Xeon).", "PBEsol states of a free atom in the DFT code (1 atoms): 14 s on 8 vCPUs (AMD EPYC).", "PBEsol relaxation of a bulk metal in the DFT code (1 atoms): 8 s on 8 vCPUs (AMD EPYC).", "rev-vdW-DF2 single point of a clean slab, with the search for lower states, in the DFT code (126 atoms): 333 s on 16 vCPUs (Intel Xeon).", "rev-vdW-DF2 states of a free atom in the DFT code (1 atoms): 27 s on 8 vCPUs (AMD EPYC).", "rev-vdW-DF2 relaxation of a bulk metal in the DFT code (1 atoms): 9 s on 8 vCPUs (AMD EPYC).", "HSE06+D3(BJ) single point of a clean slab, with the search for lower states, in the DFT code (126 atoms): 95 s on one H200.", "HSE06+D3(BJ) states of a free atom in the DFT code (1 atoms): 36 s on 8 vCPUs (AMD EPYC).", "HSE06+D3(BJ) single point of a clean slab, for its band edges, in the DFT code (126 atoms): 20 s on one H200."]}